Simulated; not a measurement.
{"material": "amorphous Si₆₄Al₃₁Sc₅ oxide", "family": "silicate, aluminate and oxynitride glasses", "design": {"Al": 31, "Mg": 0, "Sr": 0, "La": 0, "Y": 0, "Sc": 5, "Ta": 0, "Ti": 0, "nitrogen": 0}, "nominal_atomic_percent": {"Si": 22.7, "Al": 10.99, "Sc": 1.77, "O": 64.54}, "method": "One small cell of this glass, which a learned potential quenched from the melt. r²SCAN in the DFT code relaxed the atoms without spin, in a cell whose volume the potential had set, and HSE06 was run on the result. A gap lies between a cell's highest filled and lowest empty levels at Γ, so tail and defect states count. The formation energy is from the elements' crystals and O₂ and N₂ molecules, with no correction. The quench is many orders of magnitude faster than any real melt's, and the glass has no hydrogen or pores, so a deposited film may be denser or lighter. This composition may crystallise or unmix when it is really melted.", "check_against_measurements": "None of these values has been checked against measurements.", "atoms_in_the_cell": {"Al": 9, "O": 51, "Sc": 1, "Si": 18}, "shows_crystalline_order": false, "formation_energy_ev_per_atom": -2.95, "r2scan_gap_ev": 4.326, "hse06_gap_ev": 5.584, "relaxation": {"converged": true, "steps": 8, "energy_change_ev": -0.118, "largest_force_left_ev_per_angstrom": 0.022}, "structure_from_the_learned_potential": {"cubic_cell_side_angstrom": 10.358, "positions_angstrom": {"Al": [[1.988, 1.157, 2.846], [0.048, 7.099, 0.979], [3.57, 5.09, 4.936], [0.199, 4.865, 4.625], [7.939, 9.167, 1.94], [1.515, 1.056, 8.288], [6.77, 9.059, 9.513], [5.382, 6.817, 7.114], [6.966, 2.8, 3.219]], "O": [[0.183, 0.63, 9.557], [3.893, 3.993, 6.262], [6.87, 6.465, 3.404], [6.448, 9.411, 0.923], [9.937, 5.636, 0.19], [3.2, 7.673, 3.793], [0.593, 0.882, 3.818], [9.538, 3.07, 0.064], [6.576, 0.04, 5.935], [1.841, 5.716, 4.654], [9.488, 6.036, 3.884], [3.137, 10.107, 2.778], [2.823, 0.016, 7.983], [8.257, 1.229, 7.576], [6.115, 10.296, 8.494], [5.66, 2.98, 1.983], [3.267, 9.748, 5.473], [1.189, 6.871, 2.247], [8.496, 9.081, 9.265], [3.987, 1.333, 0.292], [9.866, 9.916, 6.231], [6.375, 7.216, 8.76], [0.444, 8.443, 10.334], [8.423, 5.656, 8.131], [4.054, 3.285, 8.771], [6.67, 4.06, 4.439], [6.185, 1.208, 3.595], [5.014, 6.148, 5.406], [7.803, 9.459, 3.645], [3.384, 3.826, 0.886], [8.562, 2.226, 2.81], [9.823, 4.831, 6.179], [9.541, 7.442, 6.56], [8.296, 4.748, 1.981], [7.338, 4.729, 10.096], [7.33, 6.227, 5.986], [3.439, 2.17, 2.945], [5.893, 2.338, 7.202], [8.7, 7.46, 1.799], [1.785, 2.435, 9.503], [1.133, 1.7, 1.452], [0.721, 8.185, 4.526], [5.727, 5.049, 7.868], [9.016, 1.886, 5.246], [1.581, 8.36, 6.953], [4.176, 8.023, 7.289], [5.289, 9.237, 3.883], [0.51, 1.761, 7.129], [4.056, 4.733, 3.332], [9.171, 10.128, 1.196], [0.374, 3.412, 3.788]], "Sc": [[4.944, 0.716, 1.882]], "Si": [[7.003, 5.656, 8.842], [6.567, 10.17, 4.354], [4.133, 3.51, 2.322], [8.865, 6.007, 6.636], [9.524, 1.114, 6.552], [0.247, 8.515, 6.047], [9.721, 9.603, 10.148], [6.452, 5.614, 4.721], [1.67, 7.14, 3.73], [8.837, 4.516, 0.45], [6.681, 0.887, 7.338], [3.374, 2.693, 10.084], [3.685, 9.19, 4.018], [8.347, 6.172, 2.786], [9.82, 2.059, 3.819], [3.029, 9.117, 6.979], [0.417, 2.05, 0.124], [4.882, 3.571, 7.44]]}}, "structure_relaxed_by_dft": {"cubic_cell_side_angstrom": 10.358, "positions_angstrom": {"Al": [[1.948, 1.155, 2.848], [0.095, 7.108, 0.953], [3.551, 5.099, 4.949], [0.171, 4.836, 4.66], [7.971, 9.176, 1.963], [1.506, 1.046, 8.268], [6.797, 9.097, 9.533], [5.445, 6.831, 7.082], [6.956, 2.802, 3.234]], "O": [[0.188, 0.646, 9.565], [3.876, 3.989, 6.274], [6.9, 6.477, 3.394], [6.499, 9.398, 0.927], [9.966, 5.657, 0.142], [3.18, 7.657, 3.827], [0.54, 0.85, 3.783], [9.545, 3.087, 0.061], [6.526, 10.357, 5.936], [1.811, 5.716, 4.688], [9.479, 6.029, 3.93], [3.083, 10.093, 2.779], [2.815, 10.355, 7.97], [8.239, 1.188, 7.562], [6.091, 10.293, 8.496], [5.631, 2.987, 2.011], [3.26, 9.767, 5.463], [1.211, 6.838, 2.245], [8.514, 9.095, 9.272], [3.997, 1.315, 0.307], [9.897, 9.912, 6.255], [6.37, 7.214, 8.749], [0.486, 8.46, 10.322], [8.432, 5.699, 8.151], [4.102, 3.258, 8.795], [6.698, 4.081, 4.455], [6.181, 1.21, 3.601], [5.015, 6.14, 5.387], [7.793, 9.455, 3.667], [3.367, 3.819, 0.892], [8.555, 2.253, 2.807], [9.736, 4.781, 6.184], [9.57, 7.424, 6.55], [8.36, 4.779, 1.975], [7.345, 4.748, 10.105], [7.296, 6.273, 6.009], [3.429, 2.151, 2.951], [5.883, 2.321, 7.157], [8.759, 7.471, 1.807], [1.805, 2.424, 9.476], [1.152, 1.793, 1.455], [0.704, 8.207, 4.494], [5.746, 5.037, 7.853], [8.982, 1.848, 5.227], [1.61, 8.326, 6.919], [4.217, 8.03, 7.234], [5.254, 9.269, 3.824], [0.495, 1.77, 7.119], [4.013, 4.714, 3.345], [9.211, 10.135, 1.224], [0.378, 3.379, 3.84]], "Sc": [[4.885, 0.729, 1.944]], "Si": [[7.003, 5.665, 8.84], [6.542, 10.166, 4.344], [4.104, 3.503, 2.328], [8.856, 6.013, 6.638], [9.512, 1.105, 6.544], [0.261, 8.509, 6.031], [9.74, 9.607, 10.168], [6.464, 5.635, 4.707], [1.642, 7.127, 3.736], [8.867, 4.547, 0.439], [6.664, 0.866, 7.325], [3.383, 2.679, 10.099], [3.652, 9.186, 4.013], [8.389, 6.192, 2.791], [9.802, 2.046, 3.818], [3.037, 9.109, 6.958], [0.429, 2.065, 0.115], [4.89, 3.561, 7.439]]}}, "run_times": ["a learned potential's quench at 7 K/ps in LAMMPS, 4 melts to a run, 4 runs (398 to 403 atoms): 2,822 to 2,978 s each on 4 vCPUs (AMD EPYC).", "a learned potential's quench of 6 small cells in LAMMPS (79 atoms): 328 s on 4 vCPUs (AMD EPYC).", "r²SCAN relaxation, 6 runs (79 atoms): 25 to 68 s each on 16 vCPUs (Intel Xeon).", "r²SCAN single point, 6 runs (79 atoms): 7 to 12 s each on 16 vCPUs (Intel Xeon).", "HSE06 single point, 6 runs (79 atoms): 14 to 28 s each on 16 vCPUs (Intel Xeon)."]}